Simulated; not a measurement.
{"series": "Local modes of N_S–v_S(+1) across hosts", "what_changes": "the host", "about": "These values are gathered from the members' own records, and the series may have further members that aren't given here. A pair of members is compared in the methods that have both. The methods disagree on it if two put it in opposite orders, each by more than any stated margin, and it's otherwise too close to tell if one is within that margin. Signs are counted likewise. A percentage is null where the mean size is within the margin. Agreement between methods doesn't show that they're right.", "quantities": [{"quantity": "the harmonic wavenumber of the highest local vibrational mode of the defect's light atoms and their neighbours, in cm⁻¹", "methods_and_checks": ["Plane-wave PAW DFT in VASP, by finite displacements, in cells of 64 to 224 sites. Each method relaxes the defect itself, on one fixed lattice. A mode counts as local only outside the host's phonon bands, so a defect with none may still vibrate faster than one whose mode lies in a gap between them. Another method's value is for the mode that is highest in r²SCAN, though it may not be that method's own highest. It's r²SCAN's value times their ratio, which may be from a smaller cell or fewer k-points. A small v is a vacancy. For modes of heavier atoms, r²SCAN passed a check against 45 measured lines in semiconductors, with none in an oxide. It found no mode for one. Its harmonic values of the rest were 2.0% off on average and 9% at worst, and its changes between defects in one host were 8% off, with the right sign in 269 of the 270 that were over 3%. HSE06 was about 2% off, and PBEsol and RPBE 3 to 4% too low."], "members": [{"member": "bulk 2H-MoS₂", "note": "In r²SCAN it lies 48% above the host's phonon bands. The light atom with the largest share is N (92%), which is nearest to Mo at 1.93 Å and Mo at 1.93 Å. Its form may be metastable in r²SCAN.", "r²SCAN": 705.0, "HSE06": 716.0, "PBEsol": 692.0, "RPBE": 684.0}, {"member": "bulk 2H-WS₂", "note": "In r²SCAN it lies 66% above the host's phonon bands. The light atom with the largest share is N (96%), which is nearest to W at 1.94 Å and W at 1.94 Å.", "r²SCAN": 745.0, "HSE06": 757.0, "PBEsol": 727.0, "RPBE": 719.0}], "agreement": {"margin": 10.0, "all methods": {"on_each_member's_sign": {"agree": 2, "disagree": 0}, "on_each_pair's_order": {"agree": 1, "disagree": 0}}, "HSE06 against r²SCAN": {"on_each_member's_sign": {"agree": 2, "disagree": 0}, "on_each_pair's_order": {"agree": 1, "disagree": 0}, "mean_difference": 11.5, "mean_absolute_difference_as_percent_of_the_mean_size": 1.6, "mean_absolute_difference_in_changes_between_members_as_percent_of_their_mean_size": 2.5}, "PBEsol against r²SCAN": {"on_each_member's_sign": {"agree": 2, "disagree": 0}, "on_each_pair's_order": {"agree": 1, "disagree": 0}, "mean_difference": -15.5, "mean_absolute_difference_as_percent_of_the_mean_size": 2.1, "mean_absolute_difference_in_changes_between_members_as_percent_of_their_mean_size": 12.5}, "RPBE against r²SCAN": {"on_each_member's_sign": {"agree": 2, "disagree": 0}, "on_each_pair's_order": {"agree": 1, "disagree": 0}, "mean_difference": -23.5, "mean_absolute_difference_as_percent_of_the_mean_size": 3.2, "mean_absolute_difference_in_changes_between_members_as_percent_of_their_mean_size": 12.5}}}]}